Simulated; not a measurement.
{"reaction": "AlH2(C2H5) + BH3 → AlH3 + BH2CH2CH3", "what": "Exchange of ligands in the gas: C2H5 on Al changes places with H on the B of BH3.", "about": "One reaction of two uncharged molecules in the gas. The first is a precursor for atomic layer or chemical vapour deposition, a fragment of one or the product of its earlier exchanges, and the other a co-reactant, etchant, by-product or radical that it may meet. Such reactions run where doses overlap, and are only analogues of those on a surface. The reaction was listed by rule, so the same pair may react faster in another way, and its molecules may never have been made. Each is taken as a monomer, though some, such as BH3 and many of Al's, dimerise. Formulas show which atoms are joined, and no multiple bonds.", "method": {"program": "PySCF 2.15.1, in Gaussian basis sets with density fitting. Elements beyond Kr have scalar-relativistic core potentials, and lighter ones no relativity.", "search": "The learned potential OrbMol-v2 searched each molecule's shapes, conformers and spins. It sought the path from random guesses with the bonds half made, and by drawing the free molecules together, and followed each saddle down on both sides. Isomers of one complex are taken to interconvert freely.", "structures": "The lowest few forms of each molecule and the lowest path's saddles were relaxed in ωB97X-D3(BJ), in def2-TZVP with def2-SVP on C and H. So were that path's intermediates, and the reactants' complex and the deepest one where the potential binds them by over 34 kJ/mol, in one whole spin. That functional also gave the harmonic vibrations (by finite differences), the dipoles, the Mayer bond orders and the Hirshfeld charges, whose free atoms are spherical, spin-restricted Hartree–Fock ones.", "energies": "Single points on those structures in def2-TZVPD, with no counterpoise correction. ωB97M-V is the main method, and each molecule has the spin that is lowest in it. Open shells are unrestricted, and so is a singlet saddle, pair's complex or molecule with a partly filled d shell, where ωB97X-D3(BJ) finds that lower. Those states were tested for stability only in that functional, from which the others start. The d⁰ molecules of Cr, Ru and Os were tested too, unless a doubt says otherwise, but are taken as open shells only where all four functionals prefer that by 8 kJ/mol or more, since exact exchange favours it. Other singlet molecules are restricted and untested. r²SCAN has no exact exchange, and usually puts barriers too low. Spin–orbit coupling is left out, but for the levels of free O, OH and halogen atoms, which are from separate first-order PBE0 runs in our DFT code.", "CCSD(T)": "On restricted Hartree–Fock orbitals with a frozen core, in def2-TZVPP, plus MP2's change on going to def2-QZVPP. It isn't extrapolated to a complete basis. Transition metals' outer s and p shells, and the d shells of Ga to Br and In to I, are correlated in these valence bases with no counterpoise correction, which overbinds their saddles and complexes (by up to 26 kJ/mol, or 39%, in a few tests in MP2).", "thermal_terms": "Ideal gases at 1 bar, of rigid rotors with unscaled harmonic vibrations, each in one conformer. The entropy of modes under about 100 cm⁻¹ is damped by Grimme's formula. All the methods share these terms.", "rates": "Transition-state theory from the free reactants over each saddle, with Eckart's tunnelling. That is in series with their meeting, as hard spheres 5 Å across, and with the products' parting, by detailed balance with such a meeting (or for a single product, with its falling apart at kT/h). They're forward rates, in the limit of high pressure, with any complex in a steady state. An error of 10 kJ/mol changes one eightfold at 300 °C. The shared entropies' error can be tenfold too, and isn't in the spread."}, "known_errors": ["Against measurements on small molecules, ωB97M-V missed three of our five marks. Its reaction enthalpies are off by 7 kJ/mol on average (8%) in 27 cases with no transition metal, which passed, and by 20 (24%) in 14 with one, which missed. Its 16 rates of abstraction are off threefold on average, which passed. Its 12 other rates are off twentyfold, and their changes between like cases by 106%, which missed. The worst are its only two of transition metals: Ti(NMe2)4 with NH3 is ten million times too slow, for no known reason, and Fe(CO)4 with H2, which changes spin, 20,000 times too fast. Its 20 activation energies are off by 7 kJ/mol (42%), which missed. In that order CCSD(T), which lacks that Ti case, is off by 6%, 16%, elevenfold, eightfold and 21%. Four more cases have no calculated rate. Nearly all the rates are of silanes and germanes, and none is of Mo, W, Ru, Rh or Ir, nor of an exchange between centres, a silylation, an addition to an oxo or a transfer of O.", "In 47 random cases with a rate, most of them small, a separate search from other random starts gave one over ten times higher in 1 (2%), by 300,000 times, and over ten times lower in 2.", "DFT refines only the potential's lowest saddle for a stage, unless that fails. "], "molecules": {"AlH2(C2H5)": {"spin": "singlet", "reacting_bonds": ["Al–C 1.95 Å, order 1.03"], "charges_e": ["Al +0.51"], "dipole_D": 0.8, "symmetry_number": 1}, "BH3": {"spin": "singlet", "reacting_bonds": ["B–H 1.20 Å, order 0.98"], "charges_e": ["B +0.18"], "dipole_D": 0.0, "symmetry_number": 6}, "AlH3": {"spin": "singlet", "reacting_bonds": ["Al–H 1.59 Å, order 0.95"], "charges_e": ["Al +0.49"], "dipole_D": 0.0, "symmetry_number": 6}, "BH2CH2CH3": {"spin": "singlet", "reacting_bonds": ["B–C 1.56 Å, order 1.10"], "charges_e": ["B +0.17"], "dipole_D": 0.69, "symmetry_number": 1}}, "reaction_enthalpy_at_298_K_kJ_mol": {"ωB97M-V": -21.6, "PW6B95-D3(BJ)": -21.9, "PBE0-D3(BJ)": -23.4, "r²SCAN-D4": -22.6, "CCSD(T)": -19.1, "range": "4.3 kJ/mol, 20% of their mean size", "signs": "agree"}, "of_which_zero_point_kJ_mol": -0.7, "reaction_entropy_at_298_K_J_mol_K": 2.8, "ωB97M-V_reaction_free_energy_at_1_bar_kJ_mol": {"100 °C": -22.7, "200 °C": -23.2, "300 °C": -23.5, "400 °C": -24.0}, "paths": [{"whole_spin": "singlet", "tries": 64, "path": "The lowest found. A lower one may exist.", "stages": [{"no_barrier": "On the potential the free reactants can fall together into the products' complex with no barrier. ωB97X-D3(BJ) single points at 24 places on that approach, from +1 to -163 kJ/mol over those molecules in their lowest spins, show none over 4 kJ/mol, though one between two of them wouldn't show, and that functional and basis tend to bind more than ωB97M-V does."}], "lowest_complexes_found": [{"what": "the reactants' complex", "enthalpy_over_the_free_reactants_at_298_K_kJ_mol": {"ωB97M-V": -169.6, "PW6B95-D3(BJ)": -181.3, "PBE0-D3(BJ)": -188.2, "r²SCAN-D4": -188.8, "range": "19.2 kJ/mol, 11% of their mean size", "signs": "agree"}, "entropy_at_298_K_J_mol_K": -149.3, "parting": ["Al–C 1.94 Å, order 1.08", "B–H 1.28 Å, order 0.53"], "forming": ["Al–H 1.76 Å, order 0.42", "B–C 3.52 Å, order 0.00"], "other_bonds_between_the_two": ["Al–B 2.17 Å, order 0.38", "H–B 1.28 Å, order 0.53"], "charge_on_the_first_reactants_atoms_e": 0.21}]}], "rates": {"no_saddle": "The methods enter only by the reaction's free energy, so their agreement says nothing of the rate's error.", "°C": [100, 200, 300, 400], "log10_rate_constant_cm3_per_molecule_and_s": {"hard spheres": [-9.2, -9.1, -9.1, -9.1]}, "ωB97M-V_log10_chance_per_collision": [0.0, 0.0, 0.0, 0.0], "ωB97M-V_limited_at_300_°C_by": "the reactants' meeting, so this is only a ceiling, and the need to line up can make the real rate far lower"}, "doubts": ["Some of these results are doubtful; see the notes after them."], "notes_on_the_results": {"doubts": ["At 100 °C and 1 bar a complex's free energy in ωB97M-V is 91 kJ/mol under both the free reactants' and the products'. So once collisions have cooled it the pair can be held there, and the products may come far more slowly than this rate, which counts only free reactants."]}, "run_times": ["search over shapes, conformers and spins, with the learned potential OrbMol-v2, 4 runs (4 to 10 atoms): 12 to 21 s each on 4 vCPUs (AMD EPYC, Intel Xeon).", "ωB97X-D3(BJ) relaxations and vibrations, and single points in four functionals, in PySCF, 4 runs (4 to 10 atoms): 14 to 173 s each on 4 vCPUs (AMD EPYC).", "search for a reaction's path, with the learned potential OrbMol-v2 (14 atoms): 346 s on 16 vCPUs (AMD EPYC).", "ωB97X-D3(BJ) single points along a path, in PySCF (14 atoms): 111 s on 4 vCPUs (AMD EPYC).", "ωB97X-D3(BJ) relaxation of a complex, its vibrations, and single points in four functionals, in PySCF (14 atoms): 314 s on 4 vCPUs (AMD EPYC).", "CCSD(T) in a triple-zeta basis, and MP2 in that and a quadruple-zeta one, in PySCF, 4 runs (4 to 10 atoms): 5 to 125 s each on 4 vCPUs (AMD EPYC, Intel Xeon)."]}